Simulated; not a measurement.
{"title": "Diffusion of Ru through HfC, as an interstitial", "series": ["Guests in HfC, between the sites", "Ru in conducting carbides, between the sites"], "method": "Plane-wave PAW DFT in our DFT code, in a neutral periodic cell of the ideal crystal, of fixed size, at 0 K, with no zero-point energy or spin–orbit coupling. The learned potential PET-OMat-S 1.0 proposed starting structures, and gives none of the values. r²SCAN relaxed them with quicker settings: a 2×2×2 k-mesh, a smearing of 0.2 eV, coarser grids, larger cores for a host's late metals, and plane waves that fade out around 390 eV. r²SCAN's energies are single points at those structures, on a 5×5×5 mesh (interpolated from a coarser one) with that cutoff at 450 eV and a search for lower electronic and magnetic states, and are extrapolated from a smearing of 0.1 eV to none. PBEsol, RPBE and optB86b-vdW gave single points on the coarse mesh, with spin only where r²SCAN has moments and with those structures stretched to each one's own lattice, and take r²SCAN's correction for the mesh. HSE06 did likewise at r²SCAN's lattice, for r²SCAN's lowest form and highest saddle alone, though a hybrid on so coarse a mesh is unreliable in a conductor.", "search": "The potential found 8 forms and tried 57 paths between them. r²SCAN then made 11 relaxations, screened the saddles that could matter by single points, and made 3 climbing-image elastic bands, from bent starts. No saddle's vibrations were calculated. The search lets the guest push out a host atom that stays near, but adds no other defect to the ideal crystal. This is diffusion through the perfect lattice, while in a real film grain boundaries are often much faster.", "definitions": "The migration barrier is the highest saddle of the lowest path found on which the guest can travel without end, over the defect's lowest form. The highest saddle over the guest's own element is the solution energy plus the barrier. The guest comes from hexagonal close-packed Ru. The host's formation energy takes its carbon from diamond. A relaxation volume is by how much the defect would swell a free crystal, and directions are on the conventional cell's three axes.", "known_errors": "Interstitials' barriers in compounds haven't been checked against measurements. In tests, a final mesh 1.6 times as dense moved 9 barriers by 0.01 eV on average (0.4% of their size, and 0.03 eV at most), and 21 vacancies' formation energies by 0.03 eV on average (1.4% of their size, and 0.13 eV at most). Cells of twice the size moved 14 barriers by 0.09 eV on average (3.0% of their size, and 0.39 eV at most), and 12 vacancies' formation energies by 0.07 eV on average (2.3% of their size, and 0.29 eV at most). VASP in our DFT code's place moved 7 barriers by 0.01 eV on average (0.3% of their size, and 0.02 eV at most), and 4 vacancies' formation energies by 0.01 eV on average (0.3% of their size, and 0.02 eV at most). The search can miss a lower path or form. Of 53 routes that a test searched again, twice as hard and with other potentials, 4 ended with a saddle or a resting form over 0.1 eV lower, and 2 with one that much higher, by up to 23% of the barrier. ", "host": {"name": "HfC", "structure": "rock salt", "space_group": "Fm-3m (225)", "r²SCAN lattice constants, Å": [4.641, 4.641, 4.641], "r²SCAN bulk modulus, GPa": 245, "supercell": "128 sites, at least 13.13 Å from their images", "formation energy, eV per atom": {"r²SCAN": -1.14, "PBEsol": -1.0, "RPBE": -0.97, "optB86b-vdW": -1.05}, "r²SCAN mean Bader charges, e": {"Hf": 2.07, "C": -2.07}, "r²SCAN chemical potentials, in eV from the pure elements'": {"Hf-rich (where C vacancies cost nothing)": {"Hf": -0.84, "C": -1.44}, "C-rich": {"Hf": -2.28, "C": 0.0}}}, "values": {"migration barrier, eV": {"r²SCAN": 0.89, "PBEsol": 0.77, "RPBE": 0.81, "optB86b-vdW": 0.79, "HSE06": 1.13}, "solution energy, eV": {"r²SCAN": 8.67, "PBEsol": 8.79, "RPBE": 8.34, "optB86b-vdW": 8.72}, "highest saddle over the guest's own element, eV": {"r²SCAN": 9.56, "PBEsol": 9.56, "RPBE": 9.15, "optB86b-vdW": 9.5}, "directions": "That barrier is for travel in all three dimensions.", "agreement": "r²SCAN, PBEsol, RPBE and optB86b-vdW put the migration barrier from 0.77 to 0.89 eV, a spread of 13% of r²SCAN's value."}, "rates": {"about": "Each is log₁₀ of a rate in s⁻¹, as ν exp(−E/kT) with that functional's energy. ν is 3.3 THz, the frequency in a sine-shaped well of the limiting hop's r²SCAN height, length and mass. That leaves out the entropy and the number of equivalent hops, which can add two or more decades, and an error of 0.1 eV is 0.75 decades at 400 °C.", "one interstitial's passages over the highest saddle": {"100 °C": {"r²SCAN": 0.5, "PBEsol": 2.1, "RPBE": 1.6, "optB86b-vdW": 1.9}, "400 °C": {"r²SCAN": 5.9, "PBEsol": 6.8, "RPBE": 6.5, "optB86b-vdW": 6.6}, "800 °C": {"r²SCAN": 8.3, "PBEsol": 8.9, "RPBE": 8.7, "optB86b-vdW": 8.8}}}, "the lowest form, in r²SCAN": {"form": "The guest lies off the sites, 1.39 Å from the nearest.", "guest's nearest atoms' distances, Å": {"C": [1.79, 2.24, 2.24, 2.24]}, "guest's Bader charge, e": 0.02, "guest's Bader volume, Å³": 12.8, "guest's moment, μB": 0.0, "relaxation volume, Å³": 24.5, "atoms around the guest (x y z from it, Å)": "C -1.05 1.03 1.03; C 1.48 -1.48 0.79; C 1.48 0.79 -1.48; C -0.79 -1.48 -1.48; Hf 1.90 0.98 0.98; Hf -0.99 -1.89 0.98; Hf -0.99 0.98 -1.89; Hf 1.57 -1.58 -1.58; Hf -0.81 0.81 3.18; Hf -0.81 3.18 0.81; Hf -3.20 0.80 0.80"}, "the highest saddle, in r²SCAN": {"on a hop in which": "the guest moves 1.45 Å and an atom of Hf moves 1.04 Å", "guest's nearest atoms' distances, Å": {"C": [1.94, 1.94, 2.47, 2.47], "Hf": [2.14, 2.39]}, "guest's Bader charge, e": 0.0, "guest's Bader volume, Å³": 13.3, "guest's moment, μB": 0.0, "relaxation volume, Å³": 24.0, "atoms around the guest (x y z from it, Å)": "C 0.92 1.70 0.00; C -1.70 -0.92 0.00; Hf 1.52 -1.52 0.00; Hf -1.69 1.69 0.00; C 0.87 -0.87 2.15; C 0.87 -0.87 -2.15; Hf -1.49 -0.88 2.31; Hf 0.88 1.49 -2.31; Hf 0.89 1.49 2.31; Hf -1.49 -0.89 -2.31; C -1.49 1.49 2.32; C -1.49 1.49 -2.32"}, "path": {"about": "Energies here are r²SCAN's with the quicker settings, over form A, which is the lowest with the final ones. These hops can be repeated without end, and each round advances the guest by 2.32 Å along [0 0 1] on average.", "forms": {"A": {"energy, eV": 0.0, "form": "The guest lies off the sites, 1.39 Å from the nearest."}, "B": {"energy, eV": 0.09, "form": "The guest lies off the sites, 1.26 Å from the nearest. Empty or shared site: Hf (1.3 Å from the guest). An atom of Hf (2.2 Å from the guest) lies off the sites, 2.09 Å from an atom of C."}}, "hops": [{"from": "A", "to": "B", "in which": "the guest moves 0.8 Å", "top, eV": 0.38}, {"from": "B", "to": "B", "in which": "the guest moves 1.45 Å and an atom of Hf moves 1.04 Å", "top, eV": 0.95}, {"from": "B", "to": "A", "in which": "the guest moves 0.8 Å", "top, eV": 0.38}]}, "run_times": ["r²SCAN relaxation of the perfect supercell, in our DFT code (128 atoms): 133 s on 16 vCPUs (AMD EPYC).", "r²SCAN single points at the full cutoff, on the fine mesh with a search for lower electronic states, and on the coarse mesh, in our DFT code, 4 runs (128 to 129 atoms): 469 to 985 s each on 32 vCPUs (AMD EPYC, Intel Xeon).", "single points in PBEsol, RPBE, optB86b-vdW, in our DFT code, 2 runs (128 to 129 atoms): 237 to 820 s each on 8 vCPUs (AMD EPYC).", "relaxations of a reference crystal or molecule in each functional, in our DFT code, 8 runs (2 to 8 atoms): 5 to 24 s each on 8 vCPUs (AMD EPYC).", "a search for forms and paths with the learned potential PET-OMat-S 1.0, which only proposes structures (129 atoms): 902 s on 8 vCPUs (AMD EPYC).", "a stretch of the search for the lowest path, which is many r²SCAN relaxations and elastic bands, in our DFT code, 2 runs (129 atoms): 1,370 to 4,070 s each on 16 vCPUs (AMD EPYC, Intel Xeon).", "single points in HSE06, in our DFT code (129 atoms): 74 s on one H200."]}